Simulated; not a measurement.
{"material": "Fd-3m HfMo₂(100) on Pnma CuSbS₂(100)", "family": "metals on semiconductors and insulators", "design": {"substrate": "CuSbS2", "film": "HfMo2", "fit": 1}, "method": "One abrupt interface between two stoichiometric slabs in vacuum, at 0 K, with the film strained to the substrate. Each crystal was relaxed beforehand in r²SCAN+rVV10 in VASP. The learned potential PET-MAD ranked its faces and endings, and with D3 chose the arrangement, and but for a ferromagnet set the film's thinning and inner displacements and each slab's far face, which DFT holds as they are. r²SCAN+rVV10 in our DFT code (PAW, 480 eV, dipole correction) relaxed up to 6 Å on each side of the interface, and the same atoms of each slab alone, for up to three pairs of endings. The values are those of the pair with the highest work of separation less what its two cuts cost in the potential. Band edges are those of the unstrained bulk crystals in HSE06, plus any spin–orbit shift from r²SCAN in VASP, lined up by the atoms' potentials in each slab's middle, and followed to the interface along any field there.", "check_against_measurements": {"summary": "The barriers were compared with published measurements on 249 pairs, whatever face was measured and with a pair's two barriers related by its measured gap, and were 0.45 eV off for electrons and 0.53 for holes (root mean square), with the largest misses on wide gaps. Their differences between two substrates under one metal beat predicting none, though for electrons only narrowly without the gaps of over 5 eV, but those between two metals on one substrate didn't: they were 0.44 eV off against 0.38, though 70% of those measured at 0.2 eV or more had the right sign. The works were compared with those of 62 pairs, mostly from liquid drops on ceramics or glass and then raised by 28% (the median by which the solid metals' calculated surface energies exceed their liquids' measured surface tensions), and were 0.76 J/m² too high on average, most of all on nitrides, SiC and diamond, and their differences were worse than predicting none (1.04 against 0.54 J/m²). The dipole is unchecked. Where two metals' barriers were calculated to differ by 0.65 eV or more, the measured difference was typically a third of that, so a ranking of metals is the calculation's, and may not hold in real contacts. The 25 electron barriers that were calculated at 0.6 eV or less, with 1.5 eV or more for holes, were 0.5 eV too low on average. About a fifth of the library was added after this comparison: most of its magnets, ordered alloys and semimetals, every crystal of over 24 atoms, and those with Pr, Nd or a noble gas. Eleven electron barriers with those metals, seven of them Cr's, were then 0.77 eV off, or 0.43 without Cr on BN, which was 2.2 eV too low. Three more were stopped unfinished.", "properties": {"electron barrier": {"bar": "missed, with an error in a change of substrate of 0.63 eV, against a bar of 0.40 and 1.31 for predicting no change", "least_change_taken_as_resolved": "0.65 eV"}, "hole barrier": {"bar": "missed, with an error in a change of substrate of 0.80 eV, against a bar of 0.40 and 1.71 for predicting no change", "least_change_taken_as_resolved": "0.8 eV"}}, "failed": {"a barrier's change between two metals on one substrate": "an error of 0.44 eV, against a bar of 0.40 and 0.38 for predicting no change", "work of separation": "an error in a change of 1.04 J/m², against a bar of 0.45 and 0.54 for predicting no change"}}, "warnings": ["Nothing tests whether the two crystals would react, or whether this interface could be grown. Other faces, endings or oxygen contents can give very different values."], "caution": "Some of these results are doubtful; see the notes after them.", "substrate": {"formula": "CuSbS2", "space_group": "Pnma", "lattice_lengths_A": [6.042, 3.769, 14.415], "face": "(100)", "cells_in_the_ending": 1, "outer_planes_before_relaxing": "S₂, Cu₂Sb₂ at 0.8 Å, S₂ at 1.5 Å", "hse06_gap_eV": 1.64, "spin_orbit_coupling_included": true, "bare_ionisation_energy_eV": 5.53, "bare_electron_affinity_eV": 3.89}, "film": {"formula": "HfMo2", "space_group": "Fd-3m", "lattice_lengths_A": [7.535, 7.535, 7.535], "face": "(100)", "cells_in_the_ending": 1, "outer_planes_before_relaxing": "Mo₂, Hf at 0.9 Å, Mo₂ at 1.9 Å, Hf at 2.8 Å", "bare_work_function_eV": 3.76}, "fit": "4 cells of HfMo₂(100) on 2 of CuSbS₂(100), with [001] along [010], in 108.7 Å² and 212 atoms; the film is strained by +0.0% and −4.3% in the plane and +2.4% along its normal", "values": {"electron_barrier_eV": 0.81, "hole_barrier_eV": 0.83, "work_of_separation_J_per_m2": 3.33, "shortest_distance_across_A": 2.34, "interface_dipole_eV": -0.93}, "standard_errors": {"work_of_separation_J_per_m2": 0.13, "electron_barrier_eV": 0.12, "hole_barrier_eV": 0.12, "interface_dipole_eV": 0.09, "shortest_distance_across_A": 0.04}, "definitions": {"electron_barrier_eV": "The substrate's conduction edge less the Fermi level.", "hole_barrier_eV": "The Fermi level less the substrate's valence edge.", "work_of_separation_J_per_m2": "The energy to part the interface into two relaxed slabs, with the film still strained.", "shortest_distance_across_A": "The shortest distance between an atom of the substrate and one of the film.", "interface_dipole_eV": "How far joining raises the film's levels against the substrate's, from where a common vacuum level puts them.", "standard_errors": "Rough allowances for tied endings, a field in a slab or charge in r²SCAN's bands. They aren't statistical, and leave out the method's own error."}, "search": ["the learned potential PET-MAD, with D3's dispersion, relaxed 32 placings of 3 pairs of endings, and has a work of separation of 3.48 J/m² for this one", "CuSbS₂ ends, before relaxing and in one cell of its face, in S₂, Cu₂Sb₂ at 0.8 Å, S₂ at 1.5 Å", "HfMo₂ ends, before relaxing and in one cell of its face, in Mo₂, Hf at 0.9 Å, Mo₂ at 1.9 Å, Hf at 2.8 Å"], "other_endings": ["in the same DFT with HfMo₂ ending in Hf, Mo₂ at 0.9 Å, Hf at 1.9 Å, Mo₂ at 2.8 Å, which ranks 0.02 J/m² behind: electron barrier 1.05 eV, hole barrier 0.59 eV, dipole −1.08 eV and work of separation 3.29 J/m²", "in the same DFT with HfMo₂ ending in Mo, Hf at 0.9 Å, Mo₂ at 1.9 Å, Hf at 2.8 Å, which ranks 0.05 J/m² behind: electron barrier 0.93 eV, hole barrier 0.71 eV, dipole −1.11 eV and work of separation 3.58 J/m²", "another pair of endings ties with the first, in this ranking or in the potential's alone, so its values could have come first"], "bonding": "shortest distance across 2.34 Å (Mo–S, the film's atom first); contacts within 1.17 times their covalent radii and 0.7 Å of both atoms' shortest: Mo–S 12.9 per nm² at 2.34–2.60 Å, Hf–S 2.8 per nm² at 2.51–2.54 Å, Mo–Cu 8.3 per nm² at 2.72–3.10 Å, Hf–Cu 2.8 per nm² at 2.79–3.05 Å, Mo–Sb 12.0 per nm² at 2.81–3.00 Å, Hf–Sb 2.8 per nm² at 2.99–3.10 Å", "structure": {"cell_A": [[7.538, 0.0, 0.0], [0.0, 14.415, 0.0], [0.0, 0.0, 50.4]], "symbols": "S S Sb Cu Cu Sb S S S S Sb Cu Cu Sb S S S S Sb Cu Cu Sb S S S S Sb Cu Cu Sb S S S S Sb Cu Cu Sb S S S S Sb Cu Cu Sb S S S S Sb Cu Cu Sb S S S S Sb Cu Cu Sb S S S S Sb Cu Cu Sb S S S S Sb Cu Cu Sb S S S S Sb Cu Cu Sb S S S S Sb Cu Cu Sb S S S S Sb Cu Cu Sb S S S S Sb Cu Cu Sb S S S S Sb Cu Cu Sb S S S S Sb Cu Cu Sb S S Hf Mo Mo Hf Mo Mo Hf Mo Mo Hf Mo Mo Hf Mo Mo Hf Mo Mo Hf Mo Mo Hf Mo Mo Hf Mo Mo Hf Mo Mo Hf Mo Mo Hf Mo Mo Hf Mo Mo Hf Mo Mo Hf Mo Mo Hf Mo Mo Hf Mo Mo Hf Mo Mo Hf Mo Mo Hf Mo Mo Hf Mo Mo Hf Mo Mo Hf Mo Mo Hf Mo Mo Hf Mo Mo Hf Mo Mo Hf Mo Mo Hf Mo Mo", "substrate_atoms": 128, "positions_from_the_learned_potential_A": [[2.82, 13.34, 7.2], [0.95, 9.99, 6.82], [2.83, 8.41, 7.46], [0.94, 11.96, 7.87], [2.83, 4.34, 8.48], [0.88, 0.81, 7.11], [2.81, 2.14, 8.44], [0.94, 5.57, 8.46], [2.83, 8.68, 9.9], [0.94, 11.87, 10.12], [2.82, 13.53, 10.6], [0.95, 9.68, 10.74], [2.83, 2.49, 10.72], [0.94, 6.26, 10.8], [2.82, 4.63, 11.5], [0.94, 1.43, 11.5], [2.83, 13.01, 13.0], [0.94, 9.78, 13.01], [2.83, 8.12, 13.62], [0.94, 11.93, 13.75], [2.83, 4.72, 13.76], [0.94, 0.92, 13.9], [2.83, 2.57, 14.51], [0.94, 5.81, 14.52], [2.83, 8.61, 16.02], [0.94, 11.84, 16.03], [2.83, 13.5, 16.64], [0.94, 9.69, 16.77], [2.83, 2.48, 16.78], [0.94, 6.29, 16.92], [2.83, 4.64, 17.53], [0.94, 1.4, 17.54], [2.83, 13.01, 19.04], [0.94, 9.78, 19.05], [2.83, 8.12, 19.66], [0.94, 11.93, 19.8], [2.83, 4.72, 19.8], [0.94, 0.92, 19.94], [2.83, 2.57, 20.55], [0.94, 5.81, 20.56], [2.83, 8.61, 22.06], [0.94, 11.84, 22.07], [2.83, 13.5, 22.68], [0.94, 9.69, 22.82], [2.83, 2.48, 22.83], [0.94, 6.29, 22.96], [2.83, 4.64, 23.57], [0.94, 1.4, 23.58], [2.83, 13.0, 25.11], [0.52, 9.62, 25.14], [2.38, 8.14, 25.34], [0.99, 11.75, 25.17], [2.9, 4.93, 25.83], [0.92, 1.02, 26.02], [2.83, 2.7, 26.5], [1.03, 5.96, 26.47], [3.1, 8.63, 27.85], [0.83, 13.36, 30.04], [3.14, 12.28, 28.88], [1.99, 10.96, 30.88], [2.53, 3.3, 28.65], [1.25, 6.99, 28.87], [3.08, 5.37, 29.4], [0.77, 2.19, 29.41], [6.59, 13.34, 7.2], [4.72, 9.99, 6.82], [6.6, 8.41, 7.46], [4.71, 11.96, 7.87], [6.6, 4.34, 8.48], [4.65, 0.81, 7.11], [6.57, 2.14, 8.44], [4.71, 5.57, 8.46], [6.6, 8.68, 9.9], [4.71, 11.87, 10.12], [6.59, 13.53, 10.6], [4.72, 9.68, 10.74], [6.6, 2.49, 10.72], [4.71, 6.26, 10.8], [6.59, 4.63, 11.5], [4.71, 1.43, 11.5], [6.6, 13.01, 13.0], [4.71, 9.78, 13.01], [6.6, 8.12, 13.62], [4.71, 11.93, 13.75], [6.6, 4.72, 13.76], [4.71, 0.92, 13.9], [6.6, 2.57, 14.51], [4.71, 5.81, 14.52], [6.6, 8.61, 16.02], [4.71, 11.84, 16.03], [6.6, 13.5, 16.64], [4.71, 9.69, 16.77], [6.6, 2.48, 16.78], [4.71, 6.29, 16.92], [6.6, 4.64, 17.53], [4.71, 1.4, 17.54], [6.6, 13.01, 19.04], [4.71, 9.78, 19.05], [6.6, 8.12, 19.66], [4.71, 11.93, 19.8], [6.6, 4.72, 19.8], [4.71, 0.92, 19.94], [6.6, 2.57, 20.55], [4.71, 5.81, 20.56], [6.6, 8.61, 22.06], [4.71, 11.84, 22.07], [6.6, 13.5, 22.68], [4.71, 9.69, 22.82], [6.6, 2.48, 22.83], [4.71, 6.29, 22.96], [6.6, 4.64, 23.57], [4.71, 1.4, 23.58], [6.61, 12.98, 25.1], [4.61, 9.6, 25.09], [5.46, 8.12, 27.06], [4.72, 11.78, 25.26], [6.73, 4.95, 25.8], [4.66, 0.96, 25.99], [6.51, 2.7, 26.4], [4.84, 5.87, 26.53], [0.66, 9.87, 29.43], [5.51, 11.2, 29.04], [5.53, 0.06, 30.78], [3.9, 9.63, 29.78], [6.28, 2.63, 28.56], [5.57, 7.63, 30.71], [6.91, 4.92, 29.99], [4.49, 2.82, 29.94], [0.02, 9.26, 43.58], [0.92, 11.96, 42.83], [2.87, 10.13, 42.83], [5.67, 11.05, 41.84], [0.95, 10.15, 40.9], [2.85, 11.95, 40.91], [0.01, 12.85, 39.98], [0.95, 8.34, 39.01], [6.6, 10.15, 39.01], [1.9, 11.05, 38.06], [0.95, 13.75, 37.09], [6.61, 11.95, 37.09], [0.01, 9.24, 36.16], [0.93, 11.94, 35.2], [2.83, 10.15, 35.23], [5.65, 11.04, 34.24], [0.92, 10.14, 33.3], [2.8, 11.95, 33.32], [7.51, 12.79, 32.37], [1.05, 8.4, 31.33], [6.58, 10.22, 31.18], [0.02, 2.05, 43.58], [0.92, 4.75, 42.83], [2.87, 2.92, 42.83], [5.67, 3.85, 41.84], [0.95, 2.95, 40.9], [2.85, 4.74, 40.91], [0.01, 5.64, 39.98], [0.95, 1.14, 39.01], [6.6, 2.94, 39.01], [1.9, 3.84, 38.06], [0.95, 6.54, 37.09], [6.61, 4.74, 37.09], [0.02, 2.05, 36.12], [0.95, 4.73, 35.14], [2.86, 2.95, 35.13], [5.68, 3.85, 34.11], [0.98, 2.93, 33.21], [2.85, 4.77, 33.22], [0.05, 5.67, 32.29], [1.09, 1.01, 31.39], [6.68, 2.86, 31.19], [3.79, 12.86, 43.58], [4.69, 1.15, 42.83], [6.64, 13.73, 42.83], [1.9, 0.24, 41.84], [4.72, 13.76, 40.9], [6.62, 1.14, 40.91], [3.78, 2.04, 39.98], [4.72, 11.95, 39.01], [2.84, 13.75, 39.01], [5.67, 0.24, 38.06], [4.72, 2.94, 37.09], [2.84, 1.14, 37.09], [3.78, 12.86, 36.17], [4.73, 1.16, 35.18], [6.6, 13.76, 35.18], [1.9, 0.24, 34.23], [4.7, 13.71, 33.36], [6.64, 1.13, 33.26], [3.79, 2.06, 32.28], [4.7, 11.83, 31.3], [2.85, 13.67, 31.33], [3.79, 5.66, 43.58], [4.69, 8.36, 42.83], [6.64, 6.53, 42.83], [1.9, 7.45, 41.84], [4.72, 6.55, 40.9], [6.62, 8.34, 40.91], [3.78, 9.25, 39.98], [4.72, 4.74, 39.01], [2.84, 6.54, 39.01], [5.67, 7.44, 38.06], [4.72, 10.15, 37.09], [2.84, 8.35, 37.09], [3.78, 5.63, 36.13], [4.73, 8.33, 35.21], [6.61, 6.53, 35.18], [1.89, 7.45, 34.26], [4.74, 6.55, 33.28], [6.63, 8.38, 33.27], [3.76, 9.28, 32.5], [4.78, 4.88, 31.17], [2.74, 6.67, 31.42]], "relaxed_positions_A": [[2.82, 13.34, 7.2], [0.95, 9.99, 6.82], [2.83, 8.41, 7.46], [0.94, 11.96, 7.87], [2.83, 4.34, 8.48], [0.88, 0.81, 7.11], [2.81, 2.14, 8.44], [0.94, 5.57, 8.46], [2.83, 8.68, 9.9], [0.94, 11.87, 10.12], [2.82, 13.53, 10.6], [0.95, 9.68, 10.74], [2.83, 2.49, 10.72], [0.94, 6.26, 10.8], [2.82, 4.63, 11.5], [0.94, 1.43, 11.5], [2.83, 13.01, 13.0], [0.94, 9.78, 13.01], [2.83, 8.12, 13.62], [0.94, 11.93, 13.75], [2.83, 4.72, 13.76], [0.94, 0.92, 13.9], [2.83, 2.57, 14.51], [0.94, 5.81, 14.52], [2.83, 8.61, 16.02], [0.94, 11.84, 16.03], [2.83, 13.5, 16.64], [0.94, 9.69, 16.77], [2.83, 2.48, 16.78], [0.94, 6.29, 16.92], [2.83, 4.64, 17.53], [0.94, 1.4, 17.54], [2.83, 13.01, 19.04], [0.94, 9.78, 19.05], [2.83, 8.12, 19.66], [0.94, 11.93, 19.8], [2.83, 4.72, 19.8], [0.94, 0.92, 19.94], [2.83, 2.57, 20.55], [0.94, 5.81, 20.56], [2.83, 8.61, 22.06], [0.94, 11.84, 22.07], [2.83, 13.5, 22.68], [0.94, 9.69, 22.82], [2.83, 2.48, 22.83], [0.94, 6.29, 22.96], [2.83, 4.64, 23.57], [0.94, 1.4, 23.58], [2.83, 12.99, 25.1], [0.51, 9.62, 25.14], [2.38, 8.13, 25.36], [0.99, 11.74, 25.24], [2.95, 4.85, 25.84], [0.95, 0.99, 26.01], [2.86, 2.66, 26.51], [1.08, 5.92, 26.5], [3.06, 8.63, 27.86], [0.79, 13.34, 30.1], [3.15, 12.33, 28.92], [1.99, 11.0, 30.97], [2.52, 3.29, 28.63], [1.19, 7.04, 28.88], [3.05, 5.34, 29.42], [0.75, 2.25, 29.45], [6.59, 13.34, 7.2], [4.72, 9.99, 6.82], [6.6, 8.41, 7.46], [4.71, 11.96, 7.87], [6.6, 4.34, 8.48], [4.65, 0.81, 7.11], [6.57, 2.14, 8.44], [4.71, 5.57, 8.46], [6.6, 8.68, 9.9], [4.71, 11.87, 10.12], [6.59, 13.53, 10.6], [4.72, 9.68, 10.74], [6.6, 2.49, 10.72], [4.71, 6.26, 10.8], [6.59, 4.63, 11.5], [4.71, 1.43, 11.5], [6.6, 13.01, 13.0], [4.71, 9.78, 13.01], [6.6, 8.12, 13.62], [4.71, 11.93, 13.75], [6.6, 4.72, 13.76], [4.71, 0.92, 13.9], [6.6, 2.57, 14.51], [4.71, 5.81, 14.52], [6.6, 8.61, 16.02], [4.71, 11.84, 16.03], [6.6, 13.5, 16.64], [4.71, 9.69, 16.77], [6.6, 2.48, 16.78], [4.71, 6.29, 16.92], [6.6, 4.64, 17.53], [4.71, 1.4, 17.54], [6.6, 13.01, 19.04], [4.71, 9.78, 19.05], [6.6, 8.12, 19.66], [4.71, 11.93, 19.8], [6.6, 4.72, 19.8], [4.71, 0.92, 19.94], [6.6, 2.57, 20.55], [4.71, 5.81, 20.56], [6.6, 8.61, 22.06], [4.71, 11.84, 22.07], [6.6, 13.5, 22.68], [4.71, 9.69, 22.82], [6.6, 2.48, 22.83], [4.71, 6.29, 22.96], [6.6, 4.64, 23.57], [4.71, 1.4, 23.58], [6.61, 12.98, 25.1], [4.59, 9.6, 25.11], [5.45, 8.12, 27.08], [4.72, 11.78, 25.31], [6.75, 4.93, 25.82], [4.72, 0.92, 26.0], [6.55, 2.67, 26.43], [4.87, 5.85, 26.59], [0.67, 9.93, 29.49], [5.55, 11.27, 29.08], [5.55, 0.12, 30.77], [3.91, 9.73, 29.77], [6.23, 2.55, 28.61], [5.47, 7.67, 30.76], [6.9, 5.04, 30.01], [4.46, 2.78, 29.97], [0.0, 9.29, 43.67], [0.9, 11.99, 42.91], [2.86, 10.16, 42.92], [5.65, 11.08, 41.93], [0.93, 10.19, 40.99], [2.83, 11.98, 40.99], [-0.0, 12.88, 40.07], [0.94, 8.37, 39.09], [6.59, 10.18, 39.09], [1.88, 11.08, 38.14], [0.94, 13.78, 37.17], [6.59, 11.98, 37.17], [-0.01, 9.27, 36.21], [0.92, 11.98, 35.26], [2.82, 10.18, 35.29], [5.64, 11.07, 34.29], [0.9, 10.16, 33.35], [2.81, 12.01, 33.38], [7.52, 12.79, 32.4], [1.04, 8.43, 31.38], [6.53, 10.24, 31.19], [0.0, 2.08, 43.67], [0.9, 4.79, 42.91], [2.86, 2.95, 42.92], [5.65, 3.88, 41.93], [0.93, 2.98, 40.99], [2.83, 4.77, 40.99], [-0.0, 5.68, 40.07], [0.94, 1.17, 39.09], [6.59, 2.97, 39.09], [1.88, 3.87, 38.14], [0.94, 6.57, 37.17], [6.59, 4.77, 37.17], [-0.0, 2.08, 36.19], [0.95, 4.77, 35.22], [2.84, 2.98, 35.21], [5.66, 3.87, 34.17], [0.93, 2.98, 33.27], [2.84, 4.79, 33.26], [0.04, 5.7, 32.34], [1.02, 1.04, 31.44], [6.71, 3.01, 31.25], [3.77, 12.89, 43.67], [4.67, 1.18, 42.91], [6.63, 13.76, 42.92], [1.88, 0.27, 41.93], [4.7, 13.79, 40.99], [6.6, 1.17, 40.99], [3.77, 2.07, 40.07], [4.71, 11.98, 39.09], [2.82, 13.78, 39.09], [5.65, 0.27, 38.14], [4.71, 2.97, 37.17], [2.82, 1.17, 37.17], [3.76, 12.89, 36.22], [4.71, 1.2, 35.23], [6.59, 13.79, 35.25], [1.89, 0.27, 34.27], [4.7, 13.75, 33.37], [6.61, 1.15, 33.3], [3.76, 2.1, 32.32], [4.67, 11.89, 31.37], [2.83, 13.78, 31.34], [3.77, 5.69, 43.67], [4.67, 8.39, 42.91], [6.63, 6.56, 42.92], [1.88, 7.48, 41.93], [4.7, 6.58, 40.99], [6.6, 8.38, 40.99], [3.77, 9.28, 40.07], [4.71, 4.77, 39.09], [2.82, 6.57, 39.09], [5.65, 7.48, 38.14], [4.71, 10.18, 37.17], [2.82, 8.38, 37.17], [3.77, 5.66, 36.19], [4.71, 8.37, 35.26], [6.59, 6.55, 35.24], [1.87, 7.48, 34.31], [4.72, 6.57, 33.33], [6.61, 8.41, 33.3], [3.71, 9.33, 32.53], [4.76, 4.87, 31.2], [2.74, 6.67, 31.41]], "largest_force_eV_per_A": 0.025}, "notes_on_the_results": {"known_limit": "The crystals have begun to react or mix, which the values include, where atoms have lost at least half of their shortest bonds to their own crystal and are bonded to the other: 2 S of CuSbS₂ (from Sb to Mo), 1 S of CuSbS₂ (from Cu to Mo) and 1 Sb of CuSbS₂ (from S to Mo). Against measurements of liquid metals on crystals with a gap, this method's works of separation did worse than predicting no change. They are those of ideal, clean faces, and can be many times the measured ones, above all on diamond, SiC and nitrides. Where a line on other endings gives only their values, their warnings weren't printed. Such an ending may have a field, charge in its bands, next to no gap or rearranged atoms, as about half of those in a test of junctions did.", "warnings": ["Alone, the slab of CuSbS₂ has states deep in its gap, as a face that isn't fully reconstructed does. Its bare levels, the dipole and the work may therefore be far from a real surface's.", "The interface has rearranged, moving an atom of Cu in CuSbS₂ by 2.7 Å. The work includes that, and another search could end elsewhere."]}, "run_times": ["structure search with the learned potential PET-MAD and D3 (212 atoms): 519 s on 16 vCPUs (AMD EPYC).", "r²SCAN+rVV10 potentials and edges of a bulk crystal in our DFT code (16 atoms): 7 s on 16 vCPUs (AMD EPYC).", "HSE06 band edges of a bulk crystal in our DFT code (16 atoms): 11 s on 16 vCPUs (AMD EPYC).", "r²SCAN+rVV10 relaxation of a slab in our DFT code, 7 runs (84 to 212 atoms): 98 to 1,720 s each on 16 vCPUs (AMD EPYC).", "r²SCAN+rVV10 single point of a slab in our DFT code, 3 runs (212 atoms): 294 to 414 s each on 60 vCPUs (AMD EPYC).", "r²SCAN+rVV10 single point of a slab in our DFT code, 4 runs (84 to 128 atoms): 44 to 150 s each on 16 vCPUs (AMD EPYC)."]}